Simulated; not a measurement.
{"solid": "WP", "about": "A crystal that was tested as a rival to conductors in their atomic layer deposition. It may be unstable, or no solid at these temperatures. It was relaxed from a database's structure, with no shaking. No other forms were searched, so this needn't be the lowest or the usual one.", "method": "Plane-wave PAW DFT, with no Hubbard U or spin–orbit coupling. rev-vdW-DF2 made the structures, and the other functionals are single points on those. Each energy had a search for lower electronic states, and is extrapolated to no smearing. optB88-vdW is close kin to rev-vdW-DF2, so their agreement shows little, and RPBE has no dispersion, which leaves layered and molecular crystals strained or unbound. Every functional's thermal terms come from rev-vdW-DF2's harmonic phonons (by phonopy), at a fixed volume, with no electronic, magnetic or configurational entropy. Melting, sublimation and other changes of phase are ignored.", "lab_check": "This sort of solid hasn't been checked against measurements here.", "formation_in_eV_an_atom": {"from": "solid W and black phosphorus", "static_energy": {"rev-vdW-DF2": -0.386, "r²SCAN+rVV10": -0.406, "optB88-vdW": -0.343, "RPBE": -0.36}, "agreement_on_that": "The methods agree on the sign, and range over 0.06 eV an atom, or 17% of their mean.", "enthalpy_at_298_K": {"rev-vdW-DF2": -0.384, "r²SCAN+rVV10": -0.404, "optB88-vdW": -0.341, "RPBE": -0.358}, "free_energy_at_200_°C": {"rev-vdW-DF2": -0.373, "r²SCAN+rVV10": -0.393, "optB88-vdW": -0.33, "RPBE": -0.346}, "free_energy_at_300_°C": {"rev-vdW-DF2": -0.37, "r²SCAN+rVV10": -0.39, "optB88-vdW": -0.327, "RPBE": -0.344}, "free_energy_at_400_°C": {"rev-vdW-DF2": -0.368, "r²SCAN+rVV10": -0.388, "optB88-vdW": -0.324, "RPBE": -0.341}}, "in_rev-vdW-DF2": {"space_group": "Pnma (62)", "volume_in_Å³_an_atom": 14.64, "shortest_distances_in_Å": {"P–P": 2.814, "P–W": 2.471, "W–W": 2.859}, "structure": {"cell": {"a_Å": 5.765, "b_Å": 3.263, "c_Å": 6.228, "alpha": 90.0, "beta": 90.0, "gamma": 90.0}, "fractional_positions": "P 0.8147 0.7500 0.0667; P 0.1853 0.2500 0.9333; P 0.3147 0.7500 0.4333; P 0.6853 0.2500 0.5667; W 0.4861 0.7500 0.8120; W 0.9861 0.7500 0.6880; W 0.0139 0.2500 0.3120; W 0.5139 0.2500 0.1880"}, "phonons": {"atoms_in_the_supercell": 32, "highest_in_cm⁻¹_with_no_LO–TO_splitting": 412, "zero_point_energy_in_eV_an_atom": 0.045, "entropy_at_298_K_in_J/K_a_mole_of_formula_units": 52.2}}, "run_times": ["rev-vdW-DF2 relaxation of a crystal (8 atoms): 12 s on 16 vCPUs (AMD EPYC).", "rev-vdW-DF2 single point, with a search for lower electronic states (8 atoms): 15 s on 16 vCPUs (AMD EPYC).", "r²SCAN+rVV10 single point, with a search for lower electronic states (8 atoms): 21 s on 16 vCPUs (AMD EPYC).", "optB88-vdW single point, with a search for lower electronic states (8 atoms): 27 s on 16 vCPUs (Intel Xeon).", "RPBE single point, with a search for lower electronic states (8 atoms): 12 s on 16 vCPUs (AMD EPYC).", "rev-vdW-DF2 forces for phonopy's finite displacements, in the DFT code (32 atoms): 58 s on 16 vCPUs (AMD EPYC)."]}